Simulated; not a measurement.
{"formula": "Rb3TiF8", "space_group": "Cmcm", "property": "band gap", "method": {"name": "HSE06, without phonons or spin–orbit coupling", "program": "dft", "known_error": "We have no test on such magnets, and in our tests on 44 magnetic insulators of 3d metals HSE06 missed the measured gap by 0.7 eV on average."}, "notes": ["Coordinates of k are in the reciprocal axes of the conventional cell.", "The remaining notes are on the crystal's structure and ground state.", "r²SCAN can choose the wrong magnetic order, or give one to a crystal that really has none."], "caution": "The crystal's structure or ground state is in some doubt; see the notes after the results.", "values": {"band_gap_eV": 4.46, "gap_type": "direct", "valence_top_at": "zone-boundary point k = (0, 1, 0)", "conduction_bottom_at": "zone-boundary point k = (0, 1, 0)", "least_direct_gap_eV": 4.46, "sizes_of_the_largest_moments_within_atomic_spheres_μB": {"F": 0.48}}, "structure": {"cell": {"a": 8.239, "b": 16.106, "c": 6.836}, "sites": [["Rb", "4c", 0, 0.1931, 0.25], ["Rb", "8g", 0.2507, 0.4223, 0.25], ["Ti", "4c", 0, 0.6677, 0.25], ["F", "8f", 0, 0.0595, 0.4841], ["F", "8f", 0, 0.3377, 0.0253], ["F", "8g", 0.1583, 0.7512, 0.25], ["F", "8g", 0.1641, 0.5873, 0.25]], "relaxed_in": "r²SCAN", "starting_structure": "a guess, made by putting other elements into another crystal's structure, and relaxing or resizing it with learned potentials"}, "ground_state": {"method": "r²SCAN", "program": "dft", "energy_above_hull_meV_per_atom": 33, "band_gap_eV": 2.49, "magnetic_order": "ferromagnetic", "kind_of_order_is_decided_in_this_method": false}, "notes_on_the_results": {"notes": ["Both edges belong to the minority spin.", "The remaining notes are on the crystal's structure and ground state.", "The magnetic order is undecided, since the lowest states are too close to rank with confidence.", "The gap depends on the order: in r²SCAN and on the same k-points, another state, with opposed spins and no net moment, has a gap that is 0.11 eV wider."]}, "run_times": {"this_property": ["HSE06 single point with band energies (24 atoms, 3×3×3 k-mesh, bands at 5 k-points, spin-polarised): 70 s on 16 vCPUs (Intel Xeon)."]}}